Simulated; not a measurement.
{"material": "amorphous Si₂₀Se₅₂S₂₈", "family": "chalcogenide glasses", "design": {"Ge": 0, "As": 0, "Sb": 0, "Si": 20, "Ga": 0, "chalcogens": {"Se": 65, "S": 35}}, "nominal_atomic_percent": {"Si": 20, "Se": 52.0, "S": 28.0}, "method": "One small cell of this glass, which a learned potential quenched from the melt. r²SCAN-D3 in the DFT code relaxed the atoms without spin, in a cell whose volume the potential had set, and HSE06 was run on the result. A gap lies between a cell's highest filled and lowest empty levels at Γ. The gap without tail states leaves about four orbitals per hundred atoms out of each band. The formation energy is from the elements' crystals, with no correction. The quench is many orders of magnitude faster than any real melt's, and the glass has no hydrogen or pores, so a deposited film may be denser or lighter. This composition may crystallise or unmix when it is really melted. In tests r²SCAN-D3 lowered the potential's resting cells by 20 to 75 meV/atom, so the potential's structures are approximate.", "check_against_measurements": "None of these values has been checked against measurements.", "atoms_in_the_cell": {"S": 22, "Se": 41, "Si": 16}, "shows_crystalline_order": false, "formation_energy_ev_per_atom": -0.304, "r2scan_gap_ev": 1.529, "r2scan_gap_without_tail_states_ev": 2.199, "hse06_gap_ev": 2.192, "hse06_gap_without_tail_states_ev": 2.879, "relaxation": {"converged": true, "steps": 27, "energy_change_ev": -2.571, "largest_force_left_ev_per_angstrom": 0.053}, "structure_from_the_learned_potential": {"cubic_cell_side_angstrom": 13.623, "positions_angstrom": {"S": [[3.093, 5.875, 2.55], [0.805, 7.413, 0.832], [3.197, 13.619, 8.652], [6.509, 4.748, 2.098], [11.945, 11.383, 9.668], [5.521, 0.983, 10.876], [5.447, 1.891, 3.354], [9.42, 6.541, 3.167], [5.376, 12.532, 2.061], [11.444, 11.888, 13.122], [0.225, 0.893, 13.145], [6.057, 7.712, 3.311], [8.859, 11.436, 10.663], [11.287, 5.733, 0.25], [0.499, 3.34, 2.162], [8.066, 7.357, 0.318], [10.8, 0.814, 11.232], [5.105, 10.837, 9.483], [8.004, 7.093, 6.969], [12.816, 8.882, 6.058], [12.927, 7.914, 11.61], [10.173, 8.27, 9.614]], "Se": [[2.184, 5.144, 7.837], [8.736, 0.239, 3.404], [4.821, 3.19, 8.114], [11.055, 1.443, 1.324], [2.746, 6.76, 11.346], [10.98, 1.611, 6.781], [13.176, 0.799, 6.79], [3.684, 12.983, 5.235], [0.049, 8.453, 4.046], [4.425, 7.535, 8.141], [11.406, 7.203, 6.253], [3.502, 10.075, 0.466], [12.937, 12.148, 6.3], [1.097, 3.188, 8.564], [11.199, 9.039, 1.06], [8.74, 2.482, 4.113], [5.871, 8.811, 9.563], [8.261, 5.303, 8.237], [0.564, 13.567, 3.019], [12.577, 11.881, 2.649], [6.111, 11.632, 7.628], [7.214, 1.518, 0.195], [6.749, 5.685, 10.031], [7.643, 4.009, 11.456], [11.292, 12.113, 4.61], [1.955, 10.233, 12.322], [9.463, 10.418, 7.111], [1.764, 10.069, 3.938], [1.877, 2.705, 3.803], [3.447, 1.403, 0.287], [5.251, 8.911, 13.093], [1.11, 5.629, 5.78], [4.201, 3.547, 13.2], [4.433, 6.695, 13.004], [10.969, 2.745, 4.725], [2.216, 2.796, 10.616], [6.191, 1.581, 7.074], [2.921, 9.083, 7.263], [7.411, 12.803, 5.1], [4.757, 4.859, 5.291], [3.553, 8.993, 5.001]], "Si": [[7.512, 6.607, 2.231], [6.013, 2.593, 12.191], [5.093, 5.812, 3.268], [9.993, 7.133, 1.204], [12.464, 7.484, 0.014], [5.521, 13.46, 3.981], [10.105, 10.375, 9.287], [1.247, 8.069, 12.472], [9.75, 8.21, 7.519], [13.331, 1.447, 1.526], [10.74, 12.303, 11.16], [5.373, 0.956, 1.422], [4.742, 13.433, 7.21], [11.784, 0.365, 13.069], [3.959, 1.729, 9.628], [2.7, 4.783, 4.35]]}}, "structure_relaxed_by_dft": {"cubic_cell_side_angstrom": 13.623, "positions_angstrom": {"S": [[2.427, 6.37, 3.062], [0.43, 8.103, 1.184], [3.505, 0.032, 8.433], [5.68, 5.317, 1.698], [11.964, 11.083, 9.386], [6.221, 1.044, 10.245], [5.689, 1.455, 2.792], [8.721, 6.646, 3.193], [5.955, 11.924, 1.997], [11.449, 11.89, 12.866], [0.459, 0.729, 12.678], [5.545, 8.152, 3.273], [8.923, 11.337, 10.419], [10.999, 6.172, 0.494], [0.885, 3.443, 1.375], [7.73, 7.781, 0.303], [11.06, 0.685, 10.785], [5.379, 10.881, 9.427], [7.933, 6.451, 7.27], [12.969, 7.904, 7.304], [12.526, 8.46, 11.942], [10.0, 8.01, 9.791]], "Se": [[1.148, 4.846, 7.705], [9.034, 0.646, 3.503], [4.812, 3.211, 7.678], [11.46, 1.539, 0.929], [2.219, 7.293, 11.665], [10.926, 2.17, 7.041], [12.733, 0.781, 6.51], [3.981, 12.692, 5.007], [13.28, 8.898, 5.299], [4.822, 7.313, 8.673], [11.414, 6.445, 6.78], [3.218, 11.013, 0.372], [11.918, 12.278, 5.925], [1.016, 2.987, 9.089], [10.712, 9.363, 1.552], [8.628, 2.843, 4.065], [6.324, 9.008, 9.769], [8.347, 4.636, 8.44], [1.14, 0.174, 2.674], [13.524, 11.79, 2.453], [6.524, 11.81, 7.677], [7.727, 0.588, 13.419], [6.927, 5.054, 10.35], [8.075, 3.859, 11.994], [11.578, 12.345, 3.606], [1.308, 10.922, 12.608], [9.493, 9.763, 6.97], [1.217, 10.439, 6.069], [2.746, 2.901, 2.532], [3.987, 0.437, 13.354], [4.746, 9.891, 12.576], [0.918, 3.863, 5.545], [4.733, 2.726, 13.121], [4.139, 7.684, 12.997], [10.641, 3.498, 5.137], [2.865, 2.924, 10.613], [6.258, 1.669, 6.584], [2.884, 8.45, 8.507], [7.732, 12.923, 4.986], [4.66, 4.932, 5.08], [3.216, 9.282, 6.259]], "Si": [[6.915, 6.993, 2.094], [6.636, 2.071, 12.054], [4.535, 6.277, 3.242], [9.541, 7.441, 1.396], [12.095, 8.005, 0.365], [5.799, 13.166, 3.745], [10.096, 10.056, 9.154], [0.836, 8.706, 12.799], [9.684, 7.619, 7.72], [0.134, 1.462, 1.057], [10.835, 12.173, 10.848], [5.838, 0.215, 1.047], [5.017, 13.374, 6.956], [11.991, 0.321, 12.692], [4.399, 1.778, 9.352], [2.611, 4.538, 4.19]]}}, "run_times": ["a learned potential's quench at 0.5 K/ps in LAMMPS, 4 melts to a run, 4 runs (400 atoms): 5,448 to 5,831 s each on 4 vCPUs (AMD EPYC).", "a learned potential's quench of 6 small cells in LAMMPS (79 atoms): 218 s on 4 vCPUs (AMD EPYC).", "r²SCAN-D3 relaxation, 6 runs (79 to 81 atoms): 152 to 1,314 s each on 16 vCPUs (AMD EPYC, Intel Xeon).", "r²SCAN-D3 single point, 6 runs (79 to 81 atoms): 7 to 18 s each on 16 vCPUs (AMD EPYC, Intel Xeon).", "HSE06 single point, 6 runs (79 to 81 atoms): 20 to 51 s each on 16 vCPUs (AMD EPYC, Intel Xeon)."]}